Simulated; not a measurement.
{"series": "Adsorption of SiCl4 on monoclinic ZrO₂(-111), beyond DFT", "what_changes": "how the surface is ended", "about": "These values are gathered from the members' own records, and the series may have further members that aren't given here. A pair of members is compared in the methods that have both. The methods disagree on it if two put it in opposite orders, each by more than any stated margin, and it's otherwise too close to tell if one is within that margin. Signs are counted likewise. A percentage is null where the mean size is within the margin. Agreement between methods doesn't show that they're right.", "quantities": [{"quantity": "adsorption energy, in eV", "methods_and_checks": ["Plane-wave PAW DFT, with one adsorbate in a periodic slab's cell. A learned potential proposed the poses, r²SCAN+rVV10 relaxed the best, and the other functionals took its lowest structure, which they relaxed again on metals and left as it was elsewhere, so another form may be lower in them. Each value is for the lowest structure found in which the adsorbate stays whole, counted from the clean slab and the free adsorbate, and is negative for binding. A member that reacted in every start, or in effect in its lowest structure, is missing. Reactions weren't searched for and no barrier was calculated, so a member with no remark on a lower product may be only metastable too. Members can also differ in their cell, as each one's coverage shows, and unlike surfaces in their slab's thickness and in how fully they're ended. The methods beyond DFT are single points on r²SCAN+rVV10's structures. The RPA takes the whole slab and PBEsol's orbitals, and rSE adds renormalised single excitations. A CCSD(T)-corrected value is RPA+rSE's on the slab, or failing that r²SCAN+rVV10's, plus CCSD(T)'s difference from it on a capped cluster."], "members": [{"member": "bare monoclinic ZrO₂(-111)", "note": "0.8 per nm²; Si bonded to the surface's O at 1.68 Å; the search also met a lower product of a reaction, at -2.92 eV in r²SCAN+rVV10; in r²SCAN+rVV10 its class is unchecked against measurements; in RPA+rSE its class is unchecked against measurements", "RPA+rSE": -1.66, "RPA": -1.45, "r²SCAN+rVV10": -1.73, "rev-vdW-DF2": -1.43, "RPBE-D3": -1.14, "HSE06-D3": -2.04, "ωB97M-V": -1.87}, {"member": "fluorinated monoclinic ZrO₂(-111), with 18.0 F per nm²", "note": "0.8 per nm²; no bond to the surface; counted from a metastable form of the clean slab; in r²SCAN+rVV10 its class is unchecked against measurements; in RPA+rSE its class is unchecked against measurements", "RPA+rSE": -0.43, "RPA": -0.34, "r²SCAN+rVV10": -0.46, "rev-vdW-DF2": -0.35, "RPBE-D3": -0.37, "HSE06-D3": -0.59, "ωB97M-V": -0.5}, {"member": "hydroxylated monoclinic ZrO₂(-111), with 4.5 bridging OH per nm²", "note": "0.8 per nm²; Cl bonded to the surface's Zr at 2.67 Å, hydrogen-bonded, with 1 Si–Cl bond much stretched, with 1 Zr–O bond of the slab opened; in r²SCAN+rVV10 its class is unchecked against measurements; its own record has a doubt; in RPA+rSE its class is unchecked against measurements", "RPA+rSE": -2.01, "RPA": -1.91, "r²SCAN+rVV10": -2.27, "rev-vdW-DF2": -1.88, "RPBE-D3": -1.59, "HSE06-D3": -2.68, "ωB97M-V": -2.42}], "agreement": {"margin": 0.05, "all methods": {"on_each_member's_sign": {"agree": 3, "disagree": 0}, "on_each_pair's_order": {"agree": 3, "disagree": 0}}, "RPA against RPA+rSE": {"on_each_member's_sign": {"agree": 3, "disagree": 0}, "on_each_pair's_order": {"agree": 3, "disagree": 0}, "mean_difference": 0.133, "mean_absolute_difference_as_percent_of_the_mean_size": 9.8, "mean_absolute_difference_in_changes_between_members_as_percent_of_their_mean_size": 7.6}, "r²SCAN+rVV10 against RPA+rSE": {"on_each_member's_sign": {"agree": 3, "disagree": 0}, "on_each_pair's_order": {"agree": 3, "disagree": 0}, "mean_difference": -0.12, "mean_absolute_difference_as_percent_of_the_mean_size": 8.8, "mean_absolute_difference_in_changes_between_members_as_percent_of_their_mean_size": 14.6}, "rev-vdW-DF2 against RPA+rSE": {"on_each_member's_sign": {"agree": 3, "disagree": 0}, "on_each_pair's_order": {"agree": 3, "disagree": 0}, "mean_difference": 0.147, "mean_absolute_difference_as_percent_of_the_mean_size": 10.7, "mean_absolute_difference_in_changes_between_members_as_percent_of_their_mean_size": 9.5}, "RPBE-D3 against RPA+rSE": {"on_each_member's_sign": {"agree": 3, "disagree": 0}, "on_each_pair's_order": {"agree": 3, "disagree": 0}, "mean_difference": 0.333, "mean_absolute_difference_as_percent_of_the_mean_size": 24.4, "mean_absolute_difference_in_changes_between_members_as_percent_of_their_mean_size": 29.1}, "HSE06-D3 against RPA+rSE": {"on_each_member's_sign": {"agree": 3, "disagree": 0}, "on_each_pair's_order": {"agree": 3, "disagree": 0}, "mean_difference": -0.403, "mean_absolute_difference_as_percent_of_the_mean_size": 29.5, "mean_absolute_difference_in_changes_between_members_as_percent_of_their_mean_size": 32.3}, "ωB97M-V against RPA+rSE": {"on_each_member's_sign": {"agree": 3, "disagree": 0}, "on_each_pair's_order": {"agree": 3, "disagree": 0}, "mean_difference": -0.23, "mean_absolute_difference_as_percent_of_the_mean_size": 16.8, "mean_absolute_difference_in_changes_between_members_as_percent_of_their_mean_size": 21.5}}}]}